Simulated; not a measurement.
{"reaction": "Ni(acac)2 + OH → Ni(CH3C(O)CHC(CH2)O)(acac) + H2O", "what": "Abstraction in the gas: OH takes H from C.", "abbreviations": {"acac": "acetylacetonate, C5H7O2"}, "about": "One reaction of two uncharged molecules in the gas. The first is a precursor for atomic layer or chemical vapour deposition, a fragment of one or the product of its earlier exchanges, and the other a co-reactant, etchant, by-product or radical that it may meet. Such reactions run where doses overlap, and are only analogues of those on a surface. The reaction was listed by rule, so the same pair may react faster in another way, and its molecules may never have been made. Each is taken as a monomer, though some, such as BH3 and many of Al's, dimerise. Formulas show which atoms are joined, and no multiple bonds.", "method": {"program": "PySCF 2.15.1, in Gaussian basis sets with density fitting. Elements beyond Kr have scalar-relativistic core potentials, and lighter ones no relativity.", "search": "The learned potential OrbMol-v2 searched each molecule's shapes, conformers and spins. It sought the path from random guesses with the bonds half made, and by drawing the free molecules together, and followed each saddle down on both sides. Isomers of one complex are taken to interconvert freely.", "structures": "The lowest few forms of each molecule and the lowest path's saddles were relaxed in ωB97X-D3(BJ), in def2-TZVP with def2-SVP on C and H. So were that path's intermediates, and the reactants' complex and the deepest one where the potential binds them by over 34 kJ/mol, in one whole spin. That functional also gave the harmonic vibrations (by finite differences), the dipoles, the Mayer bond orders and the Hirshfeld charges, whose free atoms are spherical, spin-restricted Hartree–Fock ones.", "energies": "Single points on those structures in def2-TZVPD, with no counterpoise correction. ωB97M-V is the main method, and each molecule has the spin that is lowest in it. Open shells are unrestricted, and so is a singlet saddle, pair's complex or molecule with a partly filled d shell, where ωB97X-D3(BJ) finds that lower. Those states were tested for stability only in that functional, from which the others start. The d⁰ molecules of Cr, Ru and Os were tested too, unless a doubt says otherwise, but are taken as open shells only where all four functionals prefer that by 8 kJ/mol or more, since exact exchange favours it. Other singlet molecules are restricted and untested. r²SCAN has no exact exchange, and usually puts barriers too low. Spin–orbit coupling is left out, but for the levels of free O, OH and halogen atoms, which are from separate first-order PBE0 runs in our DFT code.", "thermal_terms": "Ideal gases at 1 bar, of rigid rotors with unscaled harmonic vibrations, each in one conformer. The entropy of modes under about 100 cm⁻¹ is damped by Grimme's formula. All the methods share these terms.", "rates": "Transition-state theory from the free reactants over each saddle, with Eckart's tunnelling. That is in series with their meeting, as hard spheres 5 Å across, and with the products' parting, by detailed balance with such a meeting (or for a single product, with its falling apart at kT/h). They're forward rates, in the limit of high pressure, with any complex in a steady state. An error of 10 kJ/mol changes one eightfold at 300 °C. The shared entropies' error can be tenfold too, and isn't in the spread."}, "known_errors": ["Against measurements on small molecules, ωB97M-V missed three of our five marks. Its reaction enthalpies are off by 7 kJ/mol on average (8%) in 27 cases with no transition metal, which passed, and by 20 (24%) in 14 with one, which missed. Its 16 rates of abstraction are off threefold on average, which passed. Its 12 other rates are off twentyfold, and their changes between like cases by 106%, which missed. The worst are its only two of transition metals: Ti(NMe2)4 with NH3 is ten million times too slow, for no known reason, and Fe(CO)4 with H2, which changes spin, 20,000 times too fast. Its 20 activation energies are off by 7 kJ/mol (42%), which missed. In that order CCSD(T), which lacks that Ti case, is off by 6%, 16%, elevenfold, eightfold and 21%. Four more cases have no calculated rate. Nearly all the rates are of silanes and germanes, and none is of Mo, W, Ru, Rh or Ir, nor of an exchange between centres, a silylation, an addition to an oxo or a transfer of O.", "In 47 random cases with a rate, most of them small, a separate search from other random starts gave one over ten times higher in 1 (2%), by 300,000 times, and over ten times lower in 2.", "DFT refines only the potential's lowest saddle for a stage, unless that fails. "], "molecules": {"Ni(acac)2": {"spin": "triplet", "other_spins_over_it_kJ_mol": {"singlet": {"ωB97M-V": 2.5, "PW6B95-D3(BJ)": -3.7, "PBE0-D3(BJ)": 3.9, "r²SCAN-D4": -16.6}}, "reacting_bonds": ["C–H 1.10 Å, order 0.96"], "charges_e": ["Ni +0.42", "C -0.12"], "dipole_D": 0.79, "symmetry_number": 2}, "OH": {"spin": "doublet", "dipole_D": 1.75, "symmetry_number": 1}, "Ni(CH3C(O)CHC(CH2)O)(acac)": {"spin": "quartet", "other_spins_over_it_kJ_mol": {"doublet": {"ωB97M-V": 5.4, "PW6B95-D3(BJ)": -0.6, "PBE0-D3(BJ)": 6.7, "r²SCAN-D4": -15.8}}, "charges_e": ["Ni +0.42"], "dipole_D": 1.26, "symmetry_number": 1}, "H2O": {"spin": "singlet", "reacting_bonds": ["O–H 0.96 Å, order 1.00"], "dipole_D": 2.05, "symmetry_number": 2}}, "reaction_enthalpy_at_298_K_kJ_mol": {"ωB97M-V": -95.7, "PW6B95-D3(BJ)": -100.4, "PBE0-D3(BJ)": -100.0, "r²SCAN-D4": -108.9, "range": "13.2 kJ/mol, 13% of their mean size", "signs": "agree"}, "of_which_zero_point_kJ_mol": -1.4, "reaction_entropy_at_298_K_J_mol_K": 4.9, "ωB97M-V_reaction_free_energy_at_1_bar_kJ_mol": {"100 °C": -97.7, "200 °C": -98.5, "300 °C": -99.4, "400 °C": -100.4}, "paths": [{"whole_spin": "quartet", "tries": 224, "path": "The lowest found. A lower one may exist.", "stages": [{"saddle_between": "the reactants' complex and the products' complex, by descents on the potential, whose saddle is like this one", "imaginary_mode_cm-1": "1029i", "enthalpy_over_the_free_reactants_at_298_K_kJ_mol": {"ωB97M-V": -7.9, "PW6B95-D3(BJ)": -1.1, "PBE0-D3(BJ)": -7.0, "r²SCAN-D4": -28.7, "range": "27.6 kJ/mol, 247% of their mean size", "signs": "too near zero to tell"}, "of_which_zero_point_kJ_mol": -4.4, "entropy_at_298_K_J_mol_K": -155.7, "parting": ["C–H 1.29 Å, order 0.60"], "forming": ["O–H 1.39 Å, order 0.32"], "other_bonds_between_the_two": ["Ni–O 1.97 Å, order 0.58"], "charge_on_the_first_reactants_atoms_e": 0.24, "spin_on_them": 2.93, "structure_Å": "Ni 0.00 0.00 0.00; C 3.79 0.76 2.17; H 3.91 1.78 2.56; H 3.53 0.08 2.99; H 4.75 0.45 1.73; C 2.70 0.74 1.13; O 1.65 0.12 1.34; C 2.90 1.51 -0.09; H 3.80 2.14 -0.18; C 1.89 1.51 -1.18; C 1.30 2.75 -1.54; H 0.72 2.75 -2.48; H 1.88 3.66 -1.34; H 0.41 2.55 -0.62; O 1.44 0.39 -1.53; C 0.07 -4.22 -0.39; H 0.03 -4.50 0.67; H 1.13 -4.28 -0.70; H -0.52 -4.94 -0.98; C -0.40 -2.80 -0.55; O 0.23 -1.94 0.13; C -1.49 -2.53 -1.40; H -1.94 -3.37 -1.94; C -2.07 -1.26 -1.58; C -3.28 -1.11 -2.47; H -3.60 -2.07 -2.91; H -4.11 -0.69 -1.88; H -3.05 -0.40 -3.27; O -1.67 -0.18 -1.04; O -0.38 1.91 0.32; H -1.31 2.04 0.07"}], "lowest_complexes_found": [{"what": "the products' complex", "enthalpy_over_the_free_reactants_at_298_K_kJ_mol": {"ωB97M-V": -144.2, "PW6B95-D3(BJ)": -143.4, "PBE0-D3(BJ)": -142.3, "r²SCAN-D4": -156.9, "range": "14.6 kJ/mol, 10% of their mean size", "signs": "agree"}, "entropy_at_298_K_J_mol_K": -142.0, "parting": ["C–H 4.13 Å, order 0.00"], "forming": ["O–H 0.97 Å, order 0.96"], "other_bonds_between_the_two": ["Ni–O 2.20 Å, order 0.32"], "charge_on_the_first_reactants_atoms_e": 0.06, "spin_on_them": 2.97}, {"what": "the reactants' complex", "enthalpy_over_the_free_reactants_at_298_K_kJ_mol": {"ωB97M-V": -78.3, "PW6B95-D3(BJ)": -88.0, "PBE0-D3(BJ)": -92.4, "r²SCAN-D4": -152.8, "range": "74.5 kJ/mol, 72% of their mean size", "signs": "agree"}, "entropy_at_298_K_J_mol_K": -149.3, "parting": ["C–H 1.10 Å, order 0.95"], "forming": ["O–H 4.50 Å, order 0.00"], "other_bonds_between_the_two": ["Ni–O 1.78 Å, order 1.10"], "charge_on_the_first_reactants_atoms_e": 0.17, "spin_on_them": 2.56}]}], "rates": {"°C": [100, 200, 300, 400], "log10_rate_constant_cm3_per_molecule_and_s": {"ωB97M-V": [-13.4, -13.5, -13.4, -13.4], "PW6B95-D3(BJ)": [-14.2, -14.1, -14.0, -13.9], "PBE0-D3(BJ)": [-13.6, -13.6, -13.5, -13.5], "r²SCAN-D4": [-10.5, -11.2, -11.5, -11.8], "range": [3.7, 2.9, 2.5, 2.1]}, "ωB97M-V_log10_chance_per_collision": [-4.2, -4.3, -4.3, -4.3], "ωB97M-V_limited_at_300_°C_by": "a saddle", "ωB97M-V_tunnelling_factor_at_the_highest_saddle": [1.0, 1.0, 1.0, 1.0]}, "doubts": ["Some of these results are doubtful; see the notes after them."], "notes_on_the_results": {"doubts": ["Ni(acac)2 is lower as a singlet in PW6B95-D3(BJ) (4 kJ/mol) and r²SCAN-D4 (17 kJ/mol), but every method's values are for the triplet.", "Ni(CH3C(O)CHC(CH2)O)(acac) is lower as a doublet in r²SCAN-D4 (16 kJ/mol), but every method's values are for the quartet."]}, "run_times": ["search over shapes, conformers and spins, with the learned potential OrbMol-v2, 2 runs (28 to 29 atoms): 180 to 203 s each on 16 vCPUs (AMD EPYC).", "ωB97X-D3(BJ) relaxations and vibrations, and single points in four functionals, in PySCF, 2 runs (28 to 29 atoms): 9,470 to 18,964 s each on 16 vCPUs (AMD EPYC, Intel Xeon).", "search over shapes, conformers and spins, with the learned potential OrbMol-v2, 2 runs (2 to 3 atoms): 9 to 13 s each on 4 vCPUs (Intel Xeon).", "ωB97X-D3(BJ) relaxations and vibrations, and single points in four functionals, in PySCF, 2 runs (2 to 3 atoms): 7 to 18 s each on 4 vCPUs (AMD EPYC).", "search for a reaction's path, with the learned potential OrbMol-v2, 2 runs (31 atoms): 516 to 862 s each on 16 vCPUs (AMD EPYC, Intel Xeon).", "ωB97X-D3(BJ) saddle search and vibrations, and single points in four functionals, in PySCF (31 atoms): 11,532 s on 16 vCPUs (AMD EPYC).", "ωB97X-D3(BJ) relaxation of a complex, its vibrations, and single points in four functionals, in PySCF, 2 runs (31 atoms): 13,321 to 13,821 s each on 16 vCPUs (AMD EPYC, Intel Xeon)."]}